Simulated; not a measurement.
{"formula": "IrSiSe", "space_group": "P2_1/c", "property": "orbital make-up of the electronic states", "method": {"name": "r²SCAN, with Löwdin's projections of the states", "program": "our DFT code", "known_error": "In our tests on 61 crystals, our DFT code and VASP agreed within 0.05 eV on a centre and 1 point on a share nine times in ten, but another choice of orbitals often changes a share by 10 to 60% of itself, and typically moves a centre by 0.1 eV, or by 0.3 for an early metal's d and 0.7 for a metal's p."}, "notes": ["Our DFT code projects the states on free atoms' orbitals, made orthogonal by Löwdin's method, and our own script averages over energy, so counts and shares are approximate.", "A shell's centre is the mean energy of the middle 80% of its filled states, over all its element's atoms, and its marks are the means around their 10% and 90% points. Its count includes its share of the bonds, so a formally empty shell has one too.", "Energies are from the valence-band top, and states are counted down to −12 eV, or −17 for Si 3p and Se 4p. A shell may have gaps between its marks, so its centre is a mean and needn't be a level. Weight in a distant band can pull a mark far out, and the centre too.", "The shares of the highest filled and the lowest empty state are means over any states that are degenerate with them. Those within 0.3 eV can differ, since a flatter band nearby can outweigh that state.", "The rest of the states lies in shells that aren't named, such as most elements' outer s, or in no orbital, as between the atoms. Most metals' empty p shells aren't projected on, so their neighbours' counts and shares take in part of that weight.", "These states are calculated without spin–orbit coupling, which would split Ir 5d and Se 4p.", "The remaining notes are on the crystal's structure and ground state.", "The gap in r²SCAN is typically 20 to 30% too narrow, by our tests."], "values": {"filled_shells": {"Ir 5d": {"electrons_per_atom": 8.0, "centre_eV": -2.93, "lower_mark_eV": -5.7, "upper_mark_eV": -1.1}, "Si 3p": {"electrons_per_atom": 2.5, "centre_eV": -3.56, "lower_mark_eV": null, "upper_mark_eV": -0.8}, "Se 4p": {"electrons_per_atom": 4.3, "centre_eV": -3.8, "lower_mark_eV": -6.9, "upper_mark_eV": -0.9}}, "shares_within_0.3_eV_of_the_valence_band_top_percent": {"Se 4p": 40, "Si 3p": 30, "Ir 5d": 22, "the rest": 7}, "shares_within_0.3_eV_of_the_conduction_band_bottom_percent": {"Ir 5d": 47, "Se 4p": 19, "Si 3p": 15, "the rest": 19}, "shares_of_the_highest_filled_state_percent": {"Se 4p": 42, "Si 3p": 37, "Ir 5d": 15, "the rest": 5}, "shares_of_the_lowest_empty_state_percent": {"Ir 5d": 49, "Se 4p": 16, "Si 3p": 13, "the rest": 22}}, "structure": {"cell": {"a": 6.073, "b": 6.058, "c": 6.115, "beta": 112.23}, "sites": [["Ir", "4e", 0.2195, 0.0107, 0.2064], ["Si", "4e", 0.1518, 0.1384, 0.8237], ["Se", "4e", 0.3402, 0.6157, 0.1388]], "relaxed_in": "r²SCAN", "starting_structure": "a guess, made by putting other elements into another crystal's structure, and relaxing or resizing it with learned potentials"}, "ground_state": {"method": "r²SCAN", "program": "our DFT code", "energy_above_hull_meV_per_atom": 0, "magnetic_order": "none"}, "notes_on_the_results": {"notes": ["Part of Si 3p lies far down, among the s bands, which pull its lower mark down to −8.6 eV, so that isn't given as a value."]}, "run_times": {"this_property": ["Our DFT code, r²SCAN single point with density of states (12 atoms, 100 k-points, 900-point k-mesh for the density of states): 26 s on 16 vCPUs (AMD EPYC)."]}}